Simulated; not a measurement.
{"material": "R-3m MoB₂(10-14) on I4/mmm Ca₄P₂O(101)", "family": "metals on semiconductors and insulators", "design": {"substrate": "Ca4P2O", "film": "MoB2", "fit": 1}, "method": "One abrupt interface between two stoichiometric slabs in vacuum, at 0 K, with the film strained to the substrate. Indices are on the axes of each space group's standard setting. Each crystal was relaxed beforehand in r²SCAN+rVV10 in VASP. The learned potential PET-MAD ranked its faces and endings, and with D3 chose the arrangement, and but for magnetic metals and some other magnets set the film's thinning and inner displacements and each slab's far face, which DFT holds as they are. r²SCAN+rVV10 in our DFT code (PAW, 480 eV, dipole correction) relaxed up to 6 Å on each side of the interface, and the same atoms of each slab alone, for up to three pairs of endings. The values are those of the pair with the highest work of separation less the cost of its two cuts, which is the potential's less what the bare slabs gain in DFT. Band edges are those of the unstrained bulk crystals in HSE06, plus any spin–orbit shift from r²SCAN in VASP, lined up by the atoms' potentials in each slab's middle, and followed to the interface along any field there.", "check_against_measurements": {"summary": "The barriers were compared with published measurements on 249 pairs, whatever face was measured and with a pair's two barriers related by its measured gap, and were 0.45 eV off for electrons and 0.53 for holes (root mean square), with the largest misses on wide gaps. Their differences between two substrates under one metal beat predicting none, though for electrons only narrowly without the gaps of over 5 eV, but those between two metals on one substrate didn't: they were 0.44 eV off against 0.38, though 70% of those measured at 0.2 eV or more had the right sign. The works were compared with those of 62 pairs, mostly from liquid drops on ceramics or glass and then raised by 28% (the median by which the solid metals' calculated surface energies exceed their liquids' measured surface tensions), and were 0.76 J/m² too high on average, most of all on nitrides, SiC and diamond, and their differences were worse than predicting none (1.04 against 0.54 J/m²). The dipole is unchecked. Where two metals' barriers were calculated to differ by 0.65 eV or more, the measured difference was typically a third of that, so a ranking of metals is the calculation's, and may not hold in real contacts. The 25 electron barriers that were calculated at 0.6 eV or less, with 1.5 eV or more for holes, were 0.5 eV too low on average. About a fifth of the library was added after this comparison: most of its magnets, ordered alloys and semimetals, every crystal of over 24 atoms, and those with Pr, Nd or a noble gas. Eleven electron barriers with those metals, seven of them Cr's, were then 0.77 eV off, or 0.43 without Cr on BN, which was 2.2 eV too low. Three more were stopped unfinished.", "properties": {"electron barrier": {"bar": "missed, with an error in a change of substrate of 0.63 eV, against a bar of 0.40 and 1.31 for predicting no change", "least_change_taken_as_resolved": "0.65 eV"}, "hole barrier": {"bar": "missed, with an error in a change of substrate of 0.80 eV, against a bar of 0.40 and 1.71 for predicting no change", "least_change_taken_as_resolved": "0.8 eV"}}, "failed": {"a barrier's change between two metals on one substrate": "an error of 0.44 eV, against a bar of 0.40 and 0.38 for predicting no change", "work of separation": "an error in a change of 1.04 J/m², against a bar of 0.45 and 0.54 for predicting no change"}}, "known_limit": "Against measurements of liquid metals on crystals with a gap, this method's works of separation did worse than predicting no change. They are those of ideal, clean faces, and can be many times the measured ones, above all on diamond, SiC and nitrides. Our DFT code often warns that a k-mesh, which is shifted off Γ, lacks the crystal's symmetry. For 107 bulk crystals with that warning, the HSE06 gaps were within 0.1 eV of VASP's. Its effect on the slabs is untested.", "warnings": ["Nothing tests how far the two crystals would react in time, or whether this interface could be grown. Other faces, endings or oxygen contents can give very different values."], "substrate": {"formula": "Ca4P2O", "space_group": "I4/mmm", "lattice_lengths_A": [4.483, 4.483, 15.008], "face": "(101)", "cells_in_the_ending": 1, "outer_planes_before_relaxing": "Ca, P at 0.8 Å, Ca at 1.4 Å, P at 2.0 Å", "on_the_relaxed_bare_face": "each element's outermost atom lies at a depth of 0.0 Å for Ca, 0.5 Å for P and 2.9 Å for O", "hse06_gap_eV": 2.04, "r2scan_rvv10_gap_without_spin_orbit_coupling_eV": 1.58, "spin_orbit_coupling_included": false, "bare_ionisation_energy_eV": 3.34, "bare_electron_affinity_eV": 1.3}, "film": {"formula": "MoB2", "space_group": "R-3m", "lattice_lengths_A": [3.009, 3.009, 20.905], "face": "(10-14)", "cells_in_the_ending": 1, "outer_planes_before_relaxing": "MoB₂, MoB₂ at 1.0 Å, MoB₂ at 2.4 Å", "on_the_relaxed_bare_face": "each element's outermost atom lies at a depth of 0.0 Å for B and 0.1 Å for Mo", "note": "The lattice lengths are the unstrained crystal's, and the bare levels the strained film's.", "bare_work_function_eV": 4.83}, "fit": "3 cells of MoB₂(10-14) on 2 of Ca₄P₂O(101), with [12-3-1] along [1-1-1], in 70.2 Å² and 160 atoms; the film is strained by +4.9% and −4.8% in the plane and +0.0% along its normal", "values": {"electron_barrier_eV": 0.93, "hole_barrier_eV": 1.1, "work_of_separation_J_per_m2": 1.92, "shortest_distance_across_A": 2.0, "interface_dipole_eV": 2.59}, "standard_errors": {}, "definitions": {"electron_barrier_eV": "The substrate's conduction edge less the Fermi level.", "hole_barrier_eV": "The Fermi level less the substrate's valence edge.", "work_of_separation_J_per_m2": "The energy to part the interface into two relaxed slabs, with the film still strained.", "shortest_distance_across_A": "The shortest distance between an atom of the substrate and one of the film.", "interface_dipole_eV": "How far joining raises the film's levels against the substrate's, from where a common vacuum level puts them."}, "search": ["the learned potential PET-MAD, with D3's dispersion, relaxed 32 placings of 2 pairs of endings, and has a work of separation of 2.05 J/m² for this one", "Ca₄P₂O ends, before relaxing and in one cell of its face, in Ca, P at 0.8 Å, Ca at 1.4 Å, P at 2.0 Å", "MoB₂ ends, before relaxing and in one cell of its face, in MoB₂, MoB₂ at 1.0 Å, MoB₂ at 2.4 Å"], "other_endings": ["in the same DFT with Ca₄P₂O ending in CaO, Ca at 0.7 Å, P at 1.6 Å, Ca at 2.1 Å, which ranks 0.62 J/m² behind: electron barrier 0.52 eV, hole barrier 1.51 eV, dipole +3.44 eV and work of separation 1.30 J/m², with a bare ionisation energy of 2.90 eV for Ca₄P₂O and B–O nearest across (its joined cell's furthest atom, of B, moved 0.71 Å)"], "bonding": "shortest distance across 2.00 Å (B–P, the film's atom first); contacts within 1.17 times their covalent radii and 0.7 Å of both atoms' shortest: B–P 1.4 per nm² at 2.00 Å, Mo–P 4.3 per nm² at 2.60–2.66 Å, B–Ca 5.7 per nm² at 2.81–3.00 Å, Mo–Ca 7.1 per nm² at 3.02–3.37 Å", "structure": {"cell_A": [[2.241, 7.832, 0.0], [-8.966, 0.0, 0.0], [0.0, 0.0, 46.08]], "symbols": "Ca O Ca P Ca P Ca Ca O Ca P Ca P Ca Ca O Ca P Ca P Ca Ca O Ca P Ca P Ca Ca O Ca P Ca P Ca Ca O Ca P Ca P Ca Ca O Ca P Ca P Ca Ca O Ca P Ca P Ca Ca O Ca P Ca P Ca Ca O Ca P Ca P Ca B Mo B B Mo B B Mo B B Mo B B Mo B B Mo B B Mo B B Mo B B Mo B B Mo B B Mo B B Mo B B Mo B B Mo B B Mo B B Mo B B Mo B B Mo B B Mo B B Mo B B Mo B B Mo B B Mo B B Mo B B Mo B B Mo B B Mo B B Mo B B Mo B B Mo B", "substrate_atoms": 70, "positions_from_the_learned_potential_A": [[-2.25, 6.27, 6.92], [-4.49, 6.83, 7.02], [-2.25, 0.97, 8.14], [-2.24, 3.79, 8.62], [-4.48, 5.58, 8.97], [-2.25, 7.74, 9.68], [-4.48, 2.68, 10.55], [-2.24, 5.18, 11.22], [-4.48, 5.19, 11.22], [-4.48, 7.62, 11.96], [-2.24, 2.54, 12.77], [-4.48, 4.49, 13.36], [-2.24, 6.45, 13.94], [-4.48, 1.36, 14.76], [-2.24, 3.85, 15.51], [-4.48, 3.85, 15.51], [-4.48, 6.34, 16.25], [-2.24, 1.25, 17.07], [-4.48, 3.21, 17.65], [-2.24, 5.16, 18.24], [-4.48, 0.07, 19.06], [-2.24, 2.57, 19.8], [-4.48, 2.57, 19.8], [-4.48, 5.06, 20.55], [-4.48, 7.8, 21.37], [-4.48, 1.92, 21.95], [-2.24, 3.91, 22.47], [-2.23, 6.67, 23.35], [-2.24, 1.25, 24.02], [-4.5, 1.38, 24.15], [-4.35, 3.8, 24.6], [-4.42, 6.57, 25.44], [-4.31, 0.77, 26.39], [-2.29, 2.75, 26.51], [-2.41, 5.4, 27.25], [-6.73, 6.27, 6.92], [-0.01, 6.83, 7.02], [-6.73, 0.97, 8.14], [-6.73, 3.79, 8.62], [-0.0, 5.58, 8.97], [-6.73, 7.74, 9.68], [0.0, 2.68, 10.55], [-6.72, 5.18, 11.22], [0.0, 5.19, 11.22], [-0.0, 7.62, 11.96], [-6.72, 2.54, 12.77], [0.0, 4.49, 13.36], [-6.72, 6.45, 13.94], [0.0, 1.36, 14.76], [-6.72, 3.85, 15.51], [-0.0, 3.85, 15.51], [-0.0, 6.34, 16.25], [-6.72, 1.25, 17.07], [0.0, 3.21, 17.65], [-6.72, 5.16, 18.24], [0.0, 0.07, 19.06], [-6.72, 2.57, 19.8], [-0.0, 2.57, 19.8], [-0.0, 5.06, 20.55], [-0.0, 7.8, 21.37], [-0.0, 1.92, 21.95], [-6.71, 3.89, 22.55], [-6.7, 6.64, 23.38], [-6.73, 1.29, 24.15], [0.01, 1.38, 24.16], [-0.08, 3.81, 24.72], [0.03, 6.52, 25.49], [-0.26, 0.82, 26.38], [-6.87, 2.68, 27.18], [-6.41, 5.58, 27.19], [-2.89, 7.08, 38.98], [-3.8, 0.98, 39.06], [-2.46, 2.7, 39.16], [-3.99, 3.19, 38.57], [-5.64, 4.89, 38.2], [-4.35, 6.69, 38.29], [-6.74, 0.24, 36.93], [-2.4, 2.04, 36.87], [-4.07, 3.87, 36.84], [-5.59, 4.21, 36.03], [-4.27, 6.07, 35.94], [-8.19, 0.06, 35.87], [-2.34, 1.4, 34.62], [-4.01, 3.23, 34.55], [-2.68, 5.08, 34.49], [-4.2, 5.41, 33.69], [-5.87, 7.26, 33.63], [-3.8, 1.26, 33.55], [-3.94, 2.6, 32.28], [-2.62, 4.41, 32.23], [-4.29, 6.27, 32.16], [-5.81, 6.63, 31.37], [-3.74, 0.61, 31.28], [-5.4, 2.43, 31.24], [-2.55, 3.83, 29.9], [-4.25, 5.59, 29.99], [-2.88, 7.29, 29.6], [-4.41, 7.71, 29.01], [-5.42, 1.71, 29.12], [-4.05, 3.42, 29.24], [-5.88, 7.08, 38.98], [-6.79, 0.98, 39.06], [-5.45, 2.7, 39.16], [-6.98, 3.19, 38.57], [0.34, 4.89, 38.2], [1.62, 6.69, 38.29], [-0.76, 0.24, 36.93], [-5.39, 2.04, 36.87], [-7.06, 3.87, 36.84], [0.39, 4.21, 36.03], [1.71, 6.07, 35.94], [-2.21, 0.06, 35.87], [-5.33, 1.4, 34.62], [-7.0, 3.23, 34.55], [-5.67, 5.08, 34.49], [-7.19, 5.41, 33.7], [0.1, 7.26, 33.63], [-6.79, 1.25, 33.56], [-6.93, 2.59, 32.31], [-5.62, 4.42, 32.24], [1.68, 6.29, 32.18], [0.16, 6.65, 31.38], [-6.73, 0.61, 31.3], [0.59, 2.42, 31.25], [-5.6, 3.82, 29.93], [-7.24, 5.62, 30.04], [-5.88, 7.28, 29.62], [1.57, 7.8, 29.01], [-8.22, 1.68, 29.14], [-7.0, 3.57, 28.94], [0.1, 7.08, 38.98], [-0.82, 0.98, 39.06], [0.53, 2.7, 39.16], [-1.0, 3.19, 38.57], [-2.65, 4.89, 38.2], [-1.37, 6.69, 38.29], [-3.75, 0.24, 36.93], [-8.37, 2.04, 36.87], [-1.08, 3.87, 36.84], [-2.6, 4.21, 36.03], [-1.28, 6.07, 35.94], [-5.2, 0.06, 35.87], [-8.32, 1.4, 34.62], [-1.02, 3.23, 34.55], [0.31, 5.08, 34.49], [-1.22, 5.41, 33.69], [-2.88, 7.26, 33.63], [-0.82, 1.26, 33.56], [-0.96, 2.6, 32.29], [0.37, 4.41, 32.25], [-1.31, 6.28, 32.17], [-2.83, 6.63, 31.35], [-0.76, 0.61, 31.29], [-2.41, 2.42, 31.2], [0.5, 3.8, 29.93], [-1.23, 5.61, 30.03], [0.1, 7.35, 29.66], [-1.43, 7.79, 28.99], [-2.34, 1.72, 28.99], [-0.99, 3.41, 29.27]], "relaxed_positions_A": [[-2.25, 6.27, 6.92], [-4.49, 6.83, 7.02], [-2.25, 0.97, 8.14], [-2.24, 3.79, 8.62], [-4.48, 5.58, 8.97], [-2.25, 7.74, 9.68], [-4.48, 2.68, 10.55], [-2.24, 5.18, 11.22], [-4.48, 5.19, 11.22], [-4.48, 7.62, 11.96], [-2.24, 2.54, 12.77], [-4.48, 4.49, 13.36], [-2.24, 6.45, 13.94], [-4.48, 1.36, 14.76], [-2.24, 3.85, 15.51], [-4.48, 3.85, 15.51], [-4.48, 6.34, 16.25], [-2.24, 1.25, 17.07], [-4.48, 3.21, 17.65], [-2.24, 5.16, 18.24], [-4.48, 0.07, 19.06], [-2.24, 2.57, 19.8], [-4.48, 2.57, 19.8], [-4.48, 5.06, 20.55], [-4.48, 7.8, 21.37], [-4.48, 1.92, 21.95], [-2.23, 3.89, 22.47], [-2.21, 6.65, 23.34], [-2.23, 1.24, 24.03], [-4.49, 1.41, 24.17], [-4.33, 3.8, 24.58], [-4.39, 6.56, 25.42], [-4.33, 0.72, 26.39], [-2.27, 2.69, 26.53], [-2.38, 5.35, 27.27], [-6.73, 6.27, 6.92], [-0.01, 6.83, 7.02], [-6.73, 0.97, 8.14], [-6.73, 3.79, 8.62], [-0.0, 5.58, 8.97], [-6.73, 7.74, 9.68], [0.0, 2.68, 10.55], [-6.72, 5.18, 11.22], [0.0, 5.19, 11.22], [0.0, 7.62, 11.96], [-6.72, 2.54, 12.77], [0.0, 4.49, 13.36], [-6.72, 6.45, 13.94], [0.0, 1.36, 14.76], [-6.72, 3.85, 15.51], [0.0, 3.85, 15.51], [0.0, 6.34, 16.25], [-6.72, 1.25, 17.07], [0.0, 3.21, 17.65], [-6.72, 5.16, 18.24], [0.0, 0.07, 19.06], [-6.72, 2.57, 19.8], [0.0, 2.57, 19.8], [0.0, 5.06, 20.55], [0.0, 7.8, 21.37], [0.0, 1.92, 21.95], [-6.71, 3.87, 22.54], [-6.71, 6.62, 23.37], [-6.72, 1.27, 24.13], [0.02, 1.38, 24.17], [-0.05, 3.8, 24.75], [0.03, 6.53, 25.48], [-0.23, 0.73, 26.37], [-6.91, 2.69, 27.21], [-6.26, 5.51, 27.26], [-2.93, 7.09, 39.06], [-3.85, 0.99, 39.13], [-2.5, 2.71, 39.24], [-4.03, 3.2, 38.64], [-5.68, 4.9, 38.28], [-4.4, 6.7, 38.37], [-6.78, 0.25, 37.0], [-2.44, 2.05, 36.95], [-4.11, 3.87, 36.91], [-5.63, 4.22, 36.11], [-4.31, 6.08, 36.02], [-8.23, 0.06, 35.94], [-2.38, 1.41, 34.7], [-4.05, 3.24, 34.62], [-2.73, 5.09, 34.57], [-4.24, 5.44, 33.77], [-5.92, 7.29, 33.69], [-3.84, 1.28, 33.61], [-3.96, 2.6, 32.36], [-2.66, 4.43, 32.31], [-4.32, 6.27, 32.23], [-5.84, 6.64, 31.42], [-3.75, 0.6, 31.37], [-5.44, 2.45, 31.3], [-2.58, 3.83, 29.98], [-4.27, 5.62, 30.05], [-2.9, 7.32, 29.65], [-4.43, 7.78, 29.08], [-5.41, 1.77, 29.17], [-4.07, 3.59, 29.15], [-5.92, 7.09, 39.06], [-6.84, 0.99, 39.13], [-5.49, 2.71, 39.24], [-7.02, 3.2, 38.64], [0.3, 4.9, 38.28], [1.58, 6.7, 38.37], [-0.8, 0.25, 37.0], [-5.43, 2.05, 36.95], [-7.1, 3.87, 36.91], [0.35, 4.22, 36.11], [1.67, 6.08, 36.02], [-2.25, 0.06, 35.94], [-5.37, 1.41, 34.7], [-7.04, 3.24, 34.62], [-5.71, 5.09, 34.57], [-7.23, 5.45, 33.78], [0.06, 7.29, 33.7], [-6.83, 1.27, 33.62], [-6.95, 2.59, 32.38], [-5.65, 4.43, 32.31], [1.65, 6.27, 32.23], [0.13, 6.67, 31.43], [-6.74, 0.59, 31.39], [0.56, 2.44, 31.3], [-5.59, 3.81, 29.99], [-7.29, 5.67, 30.09], [-5.89, 7.29, 29.63], [1.55, 7.82, 29.05], [-8.26, 1.71, 29.2], [-7.03, 3.57, 29.0], [0.06, 7.09, 39.06], [-0.86, 0.99, 39.13], [0.49, 2.71, 39.24], [-1.04, 3.2, 38.64], [-2.69, 4.9, 38.28], [-1.41, 6.7, 38.37], [-3.79, 0.25, 37.0], [-8.42, 2.05, 36.95], [-1.12, 3.87, 36.91], [-2.64, 4.22, 36.11], [-1.32, 6.08, 36.02], [-5.24, 0.06, 35.94], [-8.36, 1.41, 34.7], [-1.06, 3.24, 34.62], [0.26, 5.09, 34.57], [-1.25, 5.44, 33.78], [-2.92, 7.28, 33.69], [-0.86, 1.27, 33.61], [-0.97, 2.59, 32.36], [0.34, 4.41, 32.33], [-1.34, 6.27, 32.23], [-2.85, 6.64, 31.42], [-0.78, 0.61, 31.38], [-2.44, 2.45, 31.28], [0.46, 3.8, 29.98], [-1.27, 5.63, 30.08], [0.08, 7.38, 29.66], [-1.45, 7.84, 29.05], [-2.38, 1.82, 29.04], [-1.04, 3.57, 29.21]], "largest_force_eV_per_A": 0.042}, "run_times": ["structure search with the learned potential PET-MAD and D3 (160 atoms): 268 s on 16 vCPUs (AMD EPYC).", "r²SCAN+rVV10 potentials and edges of a bulk crystal in our DFT code (7 atoms): 5 s on 16 vCPUs (AMD EPYC).", "HSE06 band edges of a bulk crystal in our DFT code (7 atoms): 6 s on 16 vCPUs (AMD EPYC).", "r²SCAN+rVV10 relaxation of a slab in our DFT code, 5 runs (70 to 160 atoms): 36 to 748 s each on 16 vCPUs (Intel Xeon).", "r²SCAN+rVV10 single point of a slab in our DFT code, 5 runs (70 to 160 atoms): 51 to 371 s each on 16 vCPUs (Intel Xeon)."]}